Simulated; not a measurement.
{"formula": "Y3PtZn3", "space_group": "Imm2", "property": "plasma frequency and Fermi velocity", "method": {"name": "r²SCAN", "program": "The DFT code and BoltzTraP2 26.3.1", "known_error": "In our tests on 28 metals, its plasma frequencies missed the measured ones by 13% in the median and were mostly too high, most of all in the magnets Fe and FeSn, at 1.7 and 2.6 times the measured."}, "notes": ["BoltzTraP2 interpolated the bands from 591 irreducible k-points. The sums over the Fermi surface are at 300 K, without spin–orbit coupling. The plasma frequency is Drude's, unscreened. All electrons are taken to have one mean free path λ, which isn't calculated. Correlations that make electrons heavier are left out.", "These are the figures of the magnetic order that is given, and can change much with that order."], "caution": "The crystal's structure or ground state is in some doubt; see the notes after the results.", "values": {"plasma_frequency_eV": 3.22, "rms_fermi_velocity_1e5_m_per_s": 3.39, "resistivity_times_mean_free_path_1e-16_ohm_m2": 17.3, "lowest_plasma_frequency_eV": 2.0, "highest_plasma_frequency_eV": 3.94, "resistivity_times_mean_free_path_along_best_axis_1e-16_ohm_m2": 12.1, "resistivity_times_mean_free_path_along_worst_axis_1e-16_ohm_m2": 45.5, "spin_polarisation_of_current_percent": 0}, "structure": {"cell": {"a": 3.754, "b": 4.362, "c": 18.868}, "sites": [["Y", "2a", 0, 0, 0], ["Y", "2a", 0, 0, 0.3743], ["Y", "2b", 0, 0.5, 0.176], ["Pt", "2b", 0, 0.5, 0.6167], ["Zn", "2a", 0, 0, 0.5409], ["Zn", "2a", 0, 0, 0.8226], ["Zn", "2b", 0, 0.5, 0.7508]], "relaxed_in": "r²SCAN", "starting_structure": "a guess, made by putting other elements into a known structure and scaling its cell"}, "ground_state": {"method": "r²SCAN", "program": "dft", "energy_above_hull_meV_per_atom": 63, "magnetic_order": "ferromagnetic", "kind_of_order_is_decided_in_this_method": false}, "notes_on_the_results": {"notes": ["The plasma frequency is 3.94 eV along a, 3.42 along b and 2.00 along c, with a root mean square of 3.22.", "The resistivity times λ is 12.1 × 10⁻¹⁶ Ω m² along a, 14.6 along b and 45.5 along c, with a harmonic mean of 17.3.", "The mean plasma frequency is 2.27 eV for the majority spin and 2.28 eV for the minority spin, which add in squares. In these sums the two spins have 0.40 and 0.36 states per eV and atom, with root-mean-square velocities of 3.30 and 3.49 × 10⁵ m/s. With one relaxation time, the current's spin polarisation is 0%.", "The remaining notes are on the crystal's structure and ground state.", "The magnetic order is undecided, since a rougher run with opposed spins, which are slight within the atomic spheres, ended near or below parallel spins and wasn't followed up. DFT often gives a metal weak moments that the real one lacks, so this one's may not be real."]}, "run_times": {"this_property": ["r²SCAN single point with band energies, 5 runs (7 atoms, 560 k-points, spin-polarised): from 24 s (bands at 93 k-points) to 50 s (bands at 591 k-points) on 16 vCPUs (AMD EPYC), summing to 3.3 min.", "BoltzTraP2, band interpolation and Boltzmann transport, 3 runs (7 atoms, 16 bands): from 7 s (93 irreducible k-points) to 10 s (591 irreducible k-points) on 4 vCPUs (AMD EPYC), summing to 26 s.", "Together these used 55 vCPU-minutes."]}}